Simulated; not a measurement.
{"formula": "Na2Ba4Ru2O11", "space_group": "Amm2", "property": "effective masses", "method": {"name": "r²SCAN without spin–orbit coupling or phonons, as the bare bands' conductivity masses, averaged over each edge's carriers at 300 K", "program": "The DFT code and BoltzTraP2 26.3.1"}, "notes": ["A carrier's mass is the harmonic mean over directions.", "The distance to the next band is the least at one k-point, among the states within 0.1 eV of the edge.", "The moments are held in their order, which a real crystal may have lost at 300 K. Another order, even of nearly the same energy, can halve or double a heavy mass.", "The remaining notes are on the crystal's structure and ground state.", "r²SCAN can choose the wrong magnetic order, or give one to a crystal that really has none."], "caution": "Some of these results are doubtful; see the notes after them.", "values": {"electron_mass_mₑ": 9.0, "electron_masses_by_direction_mₑ": {"along c": 7.1, "along b": 7.3, "along a": 18}, "electron_density_of_states_mass_mₑ": 5.3, "effective_density_of_conduction_states_at_300_K_per_cm3": 3.1e+20, "distance_to_the_next_conduction_band_of_its_spin_eV": 0.6, "hole_mass_mₑ": 6.3, "hole_masses_by_direction_mₑ": {"along a": 3.6, "along c": 5.8, "along b": 38}, "hole_density_of_states_mass_mₑ": 8.4, "effective_density_of_valence_states_at_300_K_per_cm3": 6.1e+20, "distance_to_the_next_valence_band_of_its_spin_eV": 0.0}, "structure": {"cell": {"a": 8.628, "b": 8.145, "c": 8.251}, "sites": [["Na", "2a", 0, 0, 0], ["Na", "2b", 0.5, 0, 0.4757], ["Ba", "8f", 0.222, 0.2447, 0.2519], ["Ru", "2a", 0, 0, 0.5055], ["Ru", "2b", 0.5, 0, 0.991], ["O", "2a", 0, 0, 0.2719], ["O", "2a", 0, 0, 0.7318], ["O", "2b", 0.5, 0, 0.2069], ["O", "4c", 0.2319, 0, 0.508], ["O", "4c", 0.2761, 0, 0.988], ["O", "4d", 0, 0.2307, 0.4975], ["O", "4e", 0.5, 0.1962, 0.8882]], "relaxed_in": "r²SCAN", "starting_structure": "a guess, made by putting other elements into another crystal's structure, and relaxing or resizing it with learned potentials"}, "ground_state": {"method": "r²SCAN", "program": "dft", "energy_above_hull_meV_per_atom": 0, "magnetic_order": "antiferromagnetic"}, "notes_on_the_results": {"notes": ["The gap of these bands, 0.17 eV, is well under HSE06's, 1.35, but HSE06 can overstate the gaps of such compounds, so either may be the nearer.", "The real crystal may be a metal, without these band edges.", "The magnetic cell is twice as large as the crystal's primitive cell. That folds the bands, so the next band can be the same one, brought from another wavevector.", "The remaining notes are on the crystal's structure and ground state.", "Without a U, the gap in r²SCAN of a compound with moments on an open d shell can be several times too narrow.", "The ground state leaves out spin–orbit coupling, which is strong on Ru, and can change or remove the moments, and with them the order and any gap."], "on_the_method": {"known_error": "We have no test on magnets or on bands as narrow as its electrons' and holes', whose masses depend strongly on the functional, and whose real carriers often hop as small polarons."}}, "run_times": {"this_property": ["r²SCAN single point with band energies, 6 runs (38 atoms, 150 k-points, spin-polarised): from 1.9 min (bands at 46 k-points) to 18 min (bands at 320 k-points) on 16 vCPUs (Intel Xeon), summing to 40 min.", "BoltzTraP2, band interpolation and Boltzmann transport (38 atoms, 10 bands, 173 irreducible k-points): 4 s on 4 vCPUs (AMD EPYC).", "Together these used 11 vCPU-hours."]}}